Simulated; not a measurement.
{"property": "ideal tensile strength", "host": "RhSi", "host_structure": "B20", "load": "tension along [1 0 0]", "series": ["Ideal strengths of B20 RhSi", "The ideal strength of B20 crystals in tension along [1 0 0]"], "definition": "The crystal is stretched along [1 0 0], which is z, with its atoms and the other five stresses relaxed. The x axis is along [0 1 0]. The ideal strength is the first peak of the true stress against the engineering strain, along a path that keeps the cell's periodicity and the symmetry that the load leaves. It is an upper bound for a crystal with no defects, and real ones usually fail far below it.", "method": "r²SCAN, PBEsol and RPBE each relaxed the crystal and followed its own path, in VASP 6.6.1 (a patched build), in a cell of 8 atoms with 864 k-points and Methfessel–Paxton smearing of 0.2 eV. All values are from plane waves to 600 eV and the PAW datasets Rh_sv_GW and Si. Stresses were corrected for the basis's Pulay stress. An optimiser of ours relaxed whatever the load's symmetry leaves free, until what was left should change the stress by about 1% or 0.02 GPa, though a point, even the peak, can be some 6% high where the crystal is about to give way. The highest point was then nudged, within that symmetry, and relaxed again more tightly. A fall of under 2% or 0.12 GPa isn't counted as a peak. The peak is the highest calculated point, so its strain can be off by half a step, and its stress can be about 2% low. The runs had no spin, and at the highest stress a start from parallel moments found no lower state. r²SCAN's path was tested near its highest stress, and further back if it was unstable there. The test took the phonons by finite displacements (Phonopy), at the 2 wavevectors of a supercell of 16 atoms with 216 k-points, and long waves in every direction from the elastic constants under that stress. It misses instabilities at other wavevectors, and any that has healed by that strain. Wavevectors are in the conventional cell's reciprocal vectors. There is no spin–orbit coupling, zero-point motion or temperature.", "known_errors": "On the cases calculated so far, the main method missed its check against published measurements, most of them taken from abstracts or at second hand: the limit in tension should be at least the strength of the best whiskers, nanowires and sheets, and was 2.4 times that at the median of 31 axes. But it was over 10% below in 5, mostly fcc metals along [1 1 0], whose measurements are themselves doubtful. Over all, the order was right in 84% of the pairs whose measurements differ by over 30%. In a sample of cases, a finer k-mesh with less smearing moved most peaks by under 1%, but several metals' by up to 7%. Where a curve pauses, the mesh can also decide whether that pause counts as the first peak, and so change the value severalfold. Single points in a second code, our DFT code, on the same structures gave most peak stresses within 2%, and all over 1 GPa within 6%. A metal's first slope is less certain than its peak. ", "peak_stress_GPa": {"r2SCAN": 7.69, "PBEsol": 8.56, "RPBE": 5.61}, "agreement": "The methods span 2.95 GPa, or 40% of their mean size.", "strain_at_the_peak_percent": {"r2SCAN": 5.4, "PBEsol": 6.2, "RPBE": 5.0}, "how_the_path_ends": {"r2SCAN, PBEsol and RPBE": "The stress passes through a smooth peak."}, "earlier_instability": "In r²SCAN no tested phonon or long wave is clearly unstable at a strain of 5.0%, where the stress is 100% of its highest.", "peak_stress_over_modulus_under_this_load_r2SCAN": 0.033, "unstrained_crystal": {"space_group": "P2_13 (198)", "conventional_cell_to_which_the_indices_refer": {"r2SCAN": {"a_ang": 4.682}, "PBEsol": {"a_ang": 4.674}, "RPBE": {"a_ang": 4.739}}, "modulus_under_this_load_from_the_elastic_constants_r2SCAN_GPa": 230, "the_same_from_a_parabola_through_the_path's_first_three_points_r2SCAN_GPa": 229, "structure_r2SCAN": {"cell_ang": [[0.0, 0.0, 4.682], [4.682, 0.0, 0.0], [0.0, 4.682, 0.0]], "atoms_ang": ["Rh 0.715 0.715 0.715", "Rh 3.967 3.056 1.626", "Rh 3.056 1.626 3.967", "Rh 1.626 3.967 3.056", "Si 3.943 3.943 3.943", "Si 0.740 1.602 3.081", "Si 1.602 3.081 0.740", "Si 3.081 0.740 1.602"]}}, "path_r2SCAN": {"columns": ["strain_percent", "stress_GPa", "energy_meV_per_atom", "volume_change_percent", "strain_along_x_percent", "strain_along_y_percent", "the_Rh–Si_bond_that_stretches_most_ang"], "rows": ["0.0 | 0.0 | 0.0 | 0.0 | 0.0 | 0.0 | 2.527", "1.0 | 2.16 | 0.9 | 0.3 | -0.3 | -0.3 | 2.552", "2.5 | 4.93 | 5.1 | 0.8 | -0.8 | -0.8 | 2.598", "3.8 | 6.68 | 10.9 | 1.3 | -1.2 | -1.2 | 2.644", "4.4 | 7.23 | 14.3 | 1.5 | -1.3 | -1.4 | 2.674", "5.0 | 7.65 | 17.9 | 1.8 | -1.5 | -1.6 | 2.705", "5.4 | 7.69 | 20.4 | 2.0 | -1.6 | -1.7 | 2.733", "6.2 | 7.42 | 25.3 | 2.4 | -1.8 | -1.9 | 2.796", "7.5 | 6.65 | 32.1 | 3.1 | -2.0 | -2.1 | 2.896"]}, "tests_of_stability_r2SCAN": {"columns": ["strain_percent", "lowest_phonon", "stiffness_of_the_softest_long_wave_GPa"], "rows": ["5.0 | 2.37 THz at Γ | 26.0"]}, "path_PBEsol_strain_percent_and_stress_GPa": "0.0 -0.01; 1.0 2.2; 2.5 5.04; 5.0 8.08; 6.2 8.56; 7.5 8.39", "path_RPBE_strain_percent_and_stress_GPa": "0.0 0.0; 1.0 1.78; 2.5 4.02; 3.8 5.22; 4.4 5.56; 5.0 5.61; 5.6 5.5; 6.2 5.21; 7.5 4.93", "at_the_highest_stress_r2SCAN": {"space_group": "P2_12_12_1 (19)", "stresses_xx_yy_zz_yz_xz_xy_GPa_tension_positive": [-0.02, -0.01, 7.69, 0.0, 0.0, 0.0], "bonds_in_the_cell_with_their_lengths_unstrained_and_here_ang": ["4 Rh–Si: 2.53 to 2.73", "4 Rh–Si: 2.48 to 2.55", "4 Si–Si: 2.90 to 2.97", "4 Si–Si: 2.90 to 2.96", "4 Rh–Rh: 2.89 to 2.94", "4 Rh–Rh: 2.89 to 2.89", "4 Rh–Rh: 2.89 to 2.88", "3 more sets", "4 Rh–Si: 2.53 to 2.50", "4 Si–Si: 2.90 to 2.84", "4 Rh–Si: 2.48 to 2.42"], "structure": {"cell_ang": [[0.0, 0.0, 4.936], [4.607, 0.0, 0.0], [0.0, 4.604, 0.0]], "atoms_ang": ["Rh 0.696 0.657 0.720", "Rh 3.912 2.959 1.748", "Rh 2.999 1.645 4.216", "Rh 1.608 3.947 3.188", "Si 3.890 3.896 4.117", "Si 0.718 1.594 3.288", "Si 1.586 3.009 0.820", "Si 3.021 0.708 1.649"]}}, "run_times": ["r²SCAN relaxation of the crystal, in VASP (8 atoms): 1,737 s on 32 vCPUs (AMD EPYC).", "r²SCAN relaxations along the path, in VASP, 2 runs (8 atoms): 540 to 1,202 s each on 32 vCPUs (AMD EPYC).", "r²SCAN single point at the peak, and a trial of moments, in VASP (8 atoms): 216 s on 32 vCPUs (AMD EPYC).", "r²SCAN phonons and stiffness of the unstrained crystal, in VASP (32 atoms): 4,764 s on 32 vCPUs (AMD EPYC).", "r²SCAN phonons and stiffness of the strained crystal, in VASP (16 atoms): 4,769 s on 32 vCPUs (AMD EPYC).", "PBEsol relaxation of the crystal, in VASP (8 atoms): 66 s on 32 vCPUs (AMD EPYC).", "PBEsol relaxations along the path, in VASP (8 atoms): 770 s on 32 vCPUs (Intel Xeon).", "RPBE relaxation of the crystal, in VASP (8 atoms): 128 s on 32 vCPUs (AMD EPYC).", "RPBE relaxations along the path, in VASP (8 atoms): 1,126 s on 32 vCPUs (AMD EPYC)."]}